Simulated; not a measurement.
{"formula": "BaPd2InSi", "space_group": "P4/nmm", "property": "orbital make-up of the electronic states", "method": {"name": "r²SCAN, with Löwdin's projections of the states", "program": "our DFT code", "known_error": "In our tests on 61 crystals, our DFT code and VASP agreed within 0.05 eV on a centre and 1 point on a share nine times in ten, but another choice of orbitals often changes a share by 10 to 60% of itself, and typically moves a centre by 0.1 eV, or by 0.3 for an early metal's d and 0.7 for a metal's p."}, "notes": ["Our DFT code projects the states on free atoms' orbitals, made orthogonal by Löwdin's method, and our own script averages over energy, so counts and shares are approximate.", "A shell's centre is the mean energy of the middle 80% of its filled states, over all its element's atoms, and its marks are the means around their 10% and 90% points. Its count includes its share of the bonds, so a formally empty shell has one too.", "Energies are from the Fermi level, and states are counted down to −12 eV, or −17 for Ba 5p, In 5s, In 5p and Si 3p. A shell may have gaps between its marks, so its centre is a mean and needn't be a level. Weight in a distant band can pull a mark far out, and the centre too.", "Densities of states are of both spins, and are converged to about 5%, except beside narrow peaks and in dips. Those at the Fermi level are averaged over about 0.1 eV, so beside a steep edge they take in its tail.", "The rest of the states lies in shells that aren't named, such as most elements' outer s, or in no orbital, as between the atoms. Most metals' empty p shells aren't projected on, so their neighbours' counts and shares take in part of that weight.", "The empty d shell of Ba is projected on for the shares, and not for the counts.", "The d shell of Ba is wide enough to take in part of the neighbours' states, so its weight at the Fermi level can be too high.", "These states are calculated without spin–orbit coupling, which would split Ba 5p and In 5p."], "structure": {"origin_choice": 2, "cell": {"a": 4.514, "c": 10.767}, "sites": [["Ba", "2c", 0.25, 0.25, 0.2364], ["Pd", "2a", 0.75, 0.25, 0], ["Pd", "2c", 0.25, 0.25, 0.6636], ["In", "2b", 0.75, 0.25, 0.5], ["Si", "2c", 0.25, 0.25, 0.8975]], "relaxed_in": "r²SCAN", "starting_structure": "a guess, made by putting other elements into a known structure and scaling its cell"}, "values": {"filled_shells": {"Ba 5p": {"electrons_per_atom": 5.9, "centre_eV": -13.38, "lower_mark_eV": -13.5, "upper_mark_eV": -12.1}, "Pd 4d": {"electrons_per_atom": 9.4, "centre_eV": -3.36, "lower_mark_eV": -4.7, "upper_mark_eV": -2.1}, "In 5s": {"electrons_per_atom": 1.3, "centre_eV": -5.4, "lower_mark_eV": -7.8, "upper_mark_eV": -1.2}, "In 5p": {"electrons_per_atom": 2.1, "centre_eV": -2.86, "lower_mark_eV": -7.6, "upper_mark_eV": -0.2}, "Si 3p": {"electrons_per_atom": 3.0, "centre_eV": -3.07, "lower_mark_eV": -5.3, "upper_mark_eV": -0.4}}, "states_at_the_fermi_level_per_eV_per_atom": 0.66, "mean_states_per_eV_per_atom_in_ranges_from_the_fermi_level": {"−1.5 to 0 eV": 0.45, "−0.3 to 0 eV": 0.57, "0 to 0.3 eV": 0.68, "0 to 1.5 eV": 0.48}, "shares_at_the_fermi_level_percent": {"In 5p": 29, "Si 3p": 23, "Ba 5d": 20, "Pd 4d": 17, "In 5s": 1, "the rest": 10}, "states_at_the_fermi_level_per_eV_per_atom_of_its_element": {"Ba 5d": 0.67, "Pd 4d": 0.28, "In 5s": 0.047, "In 5p": 0.95, "Si 3p": 0.75}}, "ground_state": {"method": "r²SCAN", "program": "our DFT code", "energy_above_hull_meV_per_atom": 38, "magnetic_order": "none"}, "notes_on_the_results": {"notes": ["Within 1.5 eV of the Fermi level the density of states, per eV and atom and averaged over about 0.1 eV, is highest (0.72) at +0.15 eV. It stays above half of that from −1.23 to +1.33 eV. Within 1.5 eV of the Fermi level it is lowest (0.33) at +1.45 eV."]}, "run_times": {"this_property": ["Our DFT code, r²SCAN single point with density of states, 2 runs (10 atoms, 256 k-points, 1,350-point k-mesh for the density of states): 18 to 21 s each on 16 vCPUs (AMD EPYC).", "Of these, the runs added for the analysis of the shells (methods run: r²SCAN) used 5.6 vCPU-minutes.", "Of these, the runs added for the analysis of the Fermi level (methods run: r²SCAN) used 4.8 vCPU-minutes.", "A calculation may also rest on runs that weren't added for it."]}}